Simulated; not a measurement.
{"subject": "Diffusion of B as an interstitial along the Σ5 (310)[001] symmetric tilt boundary of NiAl (CsCl type)", "series": ["Interstitials diffusing along the Σ5 (310)[001] symmetric tilt boundary of NiAl (CsCl type), in which the moving element changes", "Diffusion of B as an interstitial along grain boundaries of NiAl (CsCl type), in which the boundary changes"], "method": "Plane-wave PAW r²SCAN, at a cutoff of 480 eV, with no spin–orbit coupling, zero-point energy, tunnelling or entropy. The periodic cell has 168 sites and one defect, 8.6 Å from its images. Its size is fixed, as are the atoms at its second boundary, 13.1 Å away. The perfect crystal's cell has 128 sites, and meshes that are about as dense. A learned potential proposed the defect's forms and the hops between them, some of several atoms at once, within about 4.5 Å of the boundary. An optimiser of ours then relaxed on r²SCAN's forces the forms that might be lowest, and the forms and saddles of the lowest routes, aiming at 0.03 eV/Å, on 5 k-points and with a Gaussian smearing of 0.25 eV. Those runs had no spin. Hops in which atoms pass from site to site in a ring round the cell, or that take an antisite about half its width from the rest of the defect, were left out. Each relaxed hop was traced from end to end, in steps that move no atom by more than about 1 Å, so a short one may have no points but its ends and its top. No frequencies were calculated. Each energy is a single point on 28 k-points, with a search for lower electronic states, extrapolated from a smearing of 0.15 eV. There the program solves a few k-points and interpolates to the rest, and the search's trials take a coarser mesh. The other methods are such single points on r²SCAN's deciding structures, on 28 k-points, scaled to their own volume of NiAl: PBEsol (360 eV, lengths × 0.9993) and RPBE (360 eV, lengths × 1.0186). Lengths, charges and moments are r²SCAN's. A route is a chain of hops that carries B on without end, at least partly along the named direction, and its migration barrier is its highest point over that defect's lowest form. Each migration barrier counts from the lowest state in its own cell, so where the boundary binds the mover it can have a higher one than the crystal and still carry more.", "known_errors": "In random cases without a gap, a second search, twice as hard and on another potential, changed the easiest direction's value by 0.03 eV on average (2% of the mean value), and by over 0.1 eV in 4 of 32, and the other direction's by 0.02 eV on average (1% of the mean value), and by over 0.1 eV in 3 of 32. In tests, mostly of metals' grain boundaries, a new search in a cell of about twice the area changed the easiest direction's value by 0.15 eV on average (8% of the mean value), and by over 0.1 eV in 7 of 12, and the other direction's by 0.13 eV on average (6% of the mean value), and by over 0.1 eV in 3 of 11. One ordered boundary or interface at 0 K isn't a real one, which is more disordered and has many routes.", "lab_check": "Too few measurements could be compared to pass or fail our migration barriers in conducting compounds. The mean error of r²SCAN was 1.56 eV for 3 loosely measured activation energies of guests in films of TiN (205% of their size, with all of ours too high). Such measurements disagree widely, and a film may have open gaps between its grains.", "clean_boundary": {"method": "r²SCAN", "crystal": "CsCl type", "sigma": 5, "disorientation_deg": 36.87, "energy_J_m2": 1.22, "excess_volume_A": 0.39, "work_of_separation_J_m2": 3.52, "roomiest_hole_radius_A": 2.18, "roomiest_hole_radius_in_the_bulk_A": 1.6, "repeat_in_coincidence_cells": 1, "found_by": "A search of 664 trials on interatomic potentials, ranked by the learned PET-MAD, varied the grains' slide, the boundary's number of atoms and its repeat, at the crystal's composition. r²SCAN relaxed the lowest candidates, and this is the lowest of those that ended soundly, or the simplest that ties with it."}, "in_the_perfect_crystal": [{"defect": "B as an interstitial", "searched": {"PET-MAD": {"starts": 27, "forms": 3, "paths": 52}, "r²SCAN": {"forms": 3, "paths": 4, "further_tops_looked_at": 18}}, "forms": [{"form": "A", "B": {"neighbours_A": {"Ni": [1.79, 1.79], "Al": [2.13, 2.13, 2.13, 2.14]}, "next_atom_beyond_those_A": 3.2, "Voronoi_volume_A3": 8.1, "Bader_charge_e": -1.79}, "over_the_lowest_form_eV": {"r²SCAN": 0.0}}, {"form": "B", "B": {"neighbours_A": {"Ni": [1.86, 1.86], "Al": [2.04, 2.04]}, "next_atom_beyond_those_A": 2.37, "Voronoi_volume_A3": 8.1}, "over_the_lowest_form_eV": {"r²SCAN": 0.11}}], "main_hops": [{"hop": 1, "between_forms": ["B", "A"], "atoms_that_move_A": [["B", 0.58]], "B_at_the_top": {"neighbours_A": {"Ni": [1.86, 1.86], "Al": [2.04, 2.04]}, "next_atom_beyond_those_A": 2.37, "Voronoi_volume_A3": 8.1}, "top": "Its higher end, as no barrier was found between the two.", "top_over_its_two_ends_eV": {"r²SCAN": [0.0, 0.11]}, "top_over_the_lowest_form_eV": {"r²SCAN": 0.11}}, {"hop": 2, "between_forms": ["A", "B"], "atoms_that_move_A": [["B", 2.92]], "B_at_the_top": {"neighbours_A": {"Ni": [1.92, 1.93, 2.0, 2.0], "Al": [1.95, 1.95]}, "next_atom_beyond_those_A": 2.98, "Voronoi_volume_A3": 7.5}, "top_over_its_two_ends_eV": {"r²SCAN": [0.26, 0.15]}, "top_over_the_lowest_form_eV": {"r²SCAN": 0.26}}], "lowest_route_in_any_direction": {"hops_in_a_repeat": 2, "repeat_A": 2.86, "highest_hop": 2, "migration_barrier_eV": {"r²SCAN": 0.26, "PBEsol": 0.15, "RPBE": 0.17}}}], "at_the_boundary": [{"defect": "B as an interstitial", "searched": {"PET-MAD": {"starts": 119, "forms": 23, "paths": 79}, "r²SCAN": {"forms": 5, "paths": 6, "further_tops_looked_at": 2}}, "forms": [{"form": "A", "B": {"height_A": 0.0, "neighbours_A": {"Ni": [2.07, 2.07, 2.07, 2.07, 2.17, 2.17], "Al": [2.24, 2.24]}, "next_atom_beyond_those_A": 2.81, "Voronoi_volume_A3": 8.1}, "over_the_lowest_form_eV": {"r²SCAN": 0.0}}, {"form": "B", "B": {"height_A": 0.0, "neighbours_A": {"Ni": [2.09, 2.09], "Al": [2.21, 2.21, 2.21, 2.21, 2.3, 2.3]}, "next_atom_beyond_those_A": 2.74, "Voronoi_volume_A3": 8.9}, "over_the_lowest_form_eV": {"r²SCAN": 0.94}}, {"form": "C", "B": {"height_A": 0.0, "neighbours_A": {"Ni": [1.86, 1.86], "Al": [2.12, 2.12, 2.2, 2.2]}, "next_atom_beyond_those_A": 3.4, "Voronoi_volume_A3": 9.0}, "over_the_lowest_form_eV": {"r²SCAN": 2.26}}, {"form": "D", "B": {"height_A": 1.5, "neighbours_A": {"Ni": [1.93, 1.93, 2.21, 2.21], "Al": [2.07, 2.11, 2.27]}, "next_atom_beyond_those_A": 2.77, "Voronoi_volume_A3": 8.7}, "over_the_lowest_form_eV": {"r²SCAN": 2.26}}, {"form": "E", "B": {"height_A": 0.72, "neighbours_A": {"Ni": [1.86, 2.16], "Al": [2.12, 2.12, 2.43, 2.43, 2.46, 2.47]}, "next_atom_beyond_those_A": 3.11, "Voronoi_volume_A3": 9.7}, "atoms_between_sites": ["B", "Ni"], "host_atoms_well_off_their_sites": 1, "over_the_lowest_form_eV": {"r²SCAN": 2.71}}], "main_hops": [{"hop": 1, "between_forms": ["A", "A"], "atoms_that_move_A": [["B", 2.85]], "B_at_the_top": {"height_A": 0.0, "neighbours_A": {"Ni": [1.89, 1.9, 1.9], "Al": [2.39, 2.4, 2.4, 2.4]}, "next_atom_beyond_those_A": 3.28, "Voronoi_volume_A3": 9.8}, "top_over_its_two_ends_eV": {"r²SCAN": [0.95, 0.95]}, "top_over_the_lowest_form_eV": {"r²SCAN": 0.95}}, {"hop": 2, "between_forms": ["A", "D"], "atoms_that_move_A": [["B", 3.5]], "B_at_the_top": {"height_A": 1.33, "neighbours_A": {"Ni": [1.94, 1.94, 2.01, 2.02], "Al": [2.01, 2.04]}, "next_atom_beyond_those_A": 2.88, "Voronoi_volume_A3": 8.1}, "top_over_its_two_ends_eV": {"r²SCAN": [2.74, 0.48]}, "top_over_the_lowest_form_eV": {"r²SCAN": 2.74}}, {"hop": 3, "between_forms": ["E", "C"], "atoms_that_move_A": [["B", 1.72]], "B_at_the_top": {"height_A": 0.77, "neighbours_A": {"Ni": [1.85, 2.14], "Al": [2.05, 2.27, 2.27, 2.34]}, "next_atom_beyond_those_A": 2.61, "Voronoi_volume_A3": 9.5}, "top_over_its_two_ends_eV": {"r²SCAN": [0.06, 0.51]}, "top_over_the_lowest_form_eV": {"r²SCAN": 2.77}}, {"hop": 4, "between_forms": ["E", "B"], "atoms_that_move_A": [["B", 2.08], ["Ni", 0.84]], "B_at_the_top": {"height_A": 0.57, "neighbours_A": {"Ni": [1.94, 2.19], "Al": [2.05, 2.05, 2.26, 2.26]}, "next_atom_beyond_those_A": 2.73, "Voronoi_volume_A3": 9.9}, "top_over_its_two_ends_eV": {"r²SCAN": [0.13, 1.9]}, "top_over_the_lowest_form_eV": {"r²SCAN": 2.84}}, {"hop": 5, "between_forms": ["B", "D"], "atoms_that_move_A": [["B", 2.46]], "B_at_the_top": {"height_A": 0.82, "neighbours_A": {"Ni": [1.85, 2.12, 2.34], "Al": [2.01, 2.19]}, "next_atom_beyond_those_A": 2.5, "Voronoi_volume_A3": 10.0}, "top_over_its_two_ends_eV": {"r²SCAN": [2.11, 0.79]}, "top_over_the_lowest_form_eV": {"r²SCAN": 3.05}}], "lowest_route_along_[001]": {"hops_in_a_repeat": 1, "repeat_A": {"[001]": 2.86, "[1-30]": 0.0}, "highest_hop": 1, "migration_barrier_eV": {"r²SCAN": 0.95, "PBEsol": 0.95, "RPBE": 0.83}}, "lowest_route_along_[1-30]": {"hops_in_a_repeat": 5, "repeat_A": {"[001]": 2.86, "[1-30]": 9.06}, "highest_hop": 5, "migration_barrier_eV": {"r²SCAN": 3.05, "PBEsol": 2.92, "RPBE": 2.62}}}], "result": {"in the perfect crystal": {"migration_barrier_eV": {"r²SCAN": 0.26, "PBEsol": 0.15, "RPBE": 0.17}}, "along [001]": {"migration_barrier_eV": {"r²SCAN": 0.95, "PBEsol": 0.95, "RPBE": 0.83}}, "along [1-30]": {"migration_barrier_eV": {"r²SCAN": 3.05, "PBEsol": 2.92, "RPBE": 2.62}}, "segregation_energy_eV_negative_if_bound": {"r²SCAN": -3.61, "PBEsol": -3.53, "RPBE": -3.1}, "easiest_top_over_the_lowest_state_in_the_perfect_crystal_eV": {"r²SCAN": -2.66, "PBEsol": -2.58, "RPBE": -2.28}, "easiest_direction_less_the_perfect_crystal_eV": {"r²SCAN": 0.7, "PBEsol": 0.79, "RPBE": 0.65}, "agreement": "The methods agree on the sign. In r²SCAN, PBEsol and RPBE the migration barrier is higher along the boundary. They span 0.14 eV, or 18% of the largest.", "with_the_segregation_energy_counted": {"about": "That difference plus the segregation energy is the change in the activation energy of the flux that this defect carries, while it's dilute and in equilibrium with the perfect crystal. A strongly bound one soon fills its sites, and then gains less. Another defect may carry more.", "easiest_direction_less_the_perfect_crystal_eV": {"r²SCAN": -2.91, "PBEsol": -2.74, "RPBE": -2.45}, "agreement": "The methods agree on the sign. In r²SCAN, PBEsol and RPBE that flux has a lower activation energy along the boundary. They span 0.46 eV, or 16% of the largest."}, "log10_rates": {"about": "The common logarithm of (kT/h) exp(−E/kT), per second, with that migration barrier as E. The prefactor is assumed, and entropies and correlation are left out, so it may be off by a few powers of ten. It's for a defect that is already there.", "at_100_C": {"easiest direction": {"r²SCAN": 0.1, "PBEsol": 0.1, "RPBE": 1.7, "spread": 1.6}, "perfect crystal": {"r²SCAN": 9.4, "PBEsol": 10.9, "RPBE": 10.6, "spread": 1.5}}, "at_400_C": {"easiest direction": {"r²SCAN": 6.0, "PBEsol": 6.0, "RPBE": 6.9, "spread": 0.9}, "perfect crystal": {"r²SCAN": 11.2, "PBEsol": 12.0, "RPBE": 11.9, "spread": 0.8}}}}, "structures": {"of": "B as an interstitial, at the boundary, relaxed in r²SCAN", "cell_A": [[8.5913, 0.0, 0.0], [0.0, 9.056, 0.0], [0.0, 0.0, 26.1439]], "boundary_at_z_A": 13.07, "symbols": "Al Ni Ni Al Al Al Al Ni Al Ni Ni Al Al Al Al Ni Al Ni Ni Al Al Al Al Ni Ni Al Ni Ni Al Ni Al Al Ni Al Ni Ni Al Al Ni Al Ni Ni Al Ni Al Al Ni Al Ni Ni Al Al Ni Al Ni Ni Al Ni Al Al Ni Al Ni Ni Al Al Ni Al Ni Ni Al Ni Ni Al Ni Ni Al Ni Al Al Ni Al Ni Ni Al Al Ni Al Ni Ni Al Ni Al Al Ni Al Ni Ni Al Al Ni Al Ni Ni Al Ni Al Al Ni Al Ni Ni Al Al Ni Al Ni Ni Al Ni Ni Al Ni Ni Al Ni Al Al Ni Al Ni Ni Al Al Ni Al Ni Ni Al Ni Al Al Ni Al Ni Ni Al Al Ni Al Ni Ni Al Ni Al Al Ni Al Ni Ni Al Al Ni Al Ni Ni Al Ni B", "lowest_form_A": [[1.43, 5.4, 0.0], [0.0, 1.01, 0.0], [0.0, 7.2, 1.18], [1.43, 2.71, 1.27], [1.43, 0.0, 1.85], [1.43, 0.0, 24.29], [1.43, 2.71, 24.87], [0.0, 7.2, 24.96], [4.3, 5.4, 0.0], [2.86, 1.01, 0.0], [2.86, 7.2, 1.18], [4.3, 2.71, 1.27], [4.3, 0.0, 1.85], [4.3, 0.0, 24.29], [4.3, 2.71, 24.87], [2.86, 7.2, 24.96], [7.16, 5.4, 0.0], [5.73, 1.01, 0.0], [5.73, 7.2, 1.18], [7.16, 2.71, 1.27], [7.16, 0.0, 1.85], [7.16, 0.0, 24.29], [7.16, 2.71, 24.87], [5.73, 7.2, 24.96], [0.0, 4.57, 2.0], [1.43, 6.34, 2.91], [0.0, 1.77, 2.96], [0.0, 8.17, 3.73], [1.43, 3.62, 3.84], [0.0, 5.44, 4.72], [1.43, 0.89, 4.73], [1.43, 7.26, 5.58], [0.0, 2.69, 5.66], [1.43, 4.52, 6.52], [-0.0, -0.01, 6.51], [-0.0, 6.34, 7.38], [1.43, 1.78, 7.46], [1.44, 8.15, 8.3], [-0.0, 3.6, 8.33], [1.44, 5.41, 9.21], [-0.02, 0.88, 9.29], [-0.01, 7.25, 10.06], [1.44, 2.71, 10.12], [0.01, 4.47, 11.08], [1.44, 9.0, 11.02], [1.44, 6.36, 11.79], [0.04, 1.79, 11.88], [1.44, 3.66, 13.07], [0.08, 8.21, 13.07], [0.04, 1.79, 14.27], [1.44, 6.36, 14.36], [1.44, 9.0, 15.13], [0.01, 4.47, 15.07], [1.44, 2.71, 16.03], [-0.01, 7.25, 16.09], [-0.02, 0.88, 16.86], [1.44, 5.41, 16.94], [0.0, 3.6, 17.82], [1.44, 8.15, 17.85], [1.44, 1.78, 18.69], [0.0, 6.34, 18.76], [1.44, 4.52, 19.62], [0.0, -0.01, 19.63], [0.0, 2.69, 20.48], [1.43, 7.26, 20.56], [1.43, 0.89, 21.42], [0.0, 5.44, 21.42], [1.43, 3.62, 22.3], [0.0, 8.17, 22.41], [0.0, 1.77, 23.18], [1.43, 6.34, 23.24], [0.0, 4.57, 24.14], [2.86, 4.57, 2.0], [4.3, 6.34, 2.91], [2.86, 1.77, 2.96], [2.86, 8.17, 3.73], [4.3, 3.62, 3.84], [2.86, 5.44, 4.72], [4.3, 0.89, 4.72], [4.3, 7.26, 5.58], [2.86, 2.69, 5.66], [4.3, 4.52, 6.52], [2.87, -0.01, 6.51], [2.87, 6.34, 7.38], [4.3, 1.78, 7.45], [4.31, 8.15, 8.31], [2.87, 3.6, 8.33], [4.3, 5.41, 9.21], [2.89, 0.88, 9.29], [2.88, 7.25, 10.06], [4.3, 2.71, 10.14], [2.86, 4.47, 11.08], [4.32, 9.03, 11.16], [4.29, 6.35, 11.8], [2.83, 1.79, 11.88], [4.29, 3.62, 13.07], [2.79, 8.21, 13.07], [2.83, 1.79, 14.27], [4.29, 6.35, 14.35], [4.32, 9.03, 14.98], [2.87, 4.47, 15.07], [4.3, 2.71, 16.0], [2.88, 7.25, 16.09], [2.89, 0.88, 16.86], [4.3, 5.41, 16.93], [2.87, 3.6, 17.82], [4.31, 8.15, 17.84], [4.3, 1.78, 18.69], [2.87, 6.34, 18.76], [4.3, 4.52, 19.62], [2.87, -0.01, 19.63], [2.87, 2.69, 20.48], [4.3, 7.26, 20.57], [4.3, 0.89, 21.42], [2.86, 5.44, 21.42], [4.3, 3.62, 22.3], [2.86, 8.17, 22.41], [2.86, 1.77, 23.18], [4.3, 6.34, 23.24], [2.86, 4.57, 24.14], [5.73, 4.57, 2.0], [7.16, 6.34, 2.91], [5.73, 1.77, 2.96], [5.73, 8.17, 3.73], [7.16, 3.62, 3.84], [5.73, 5.44, 4.72], [7.16, 0.89, 4.72], [7.16, 7.26, 5.58], [5.73, 2.69, 5.66], [7.16, 4.52, 6.52], [5.73, -0.01, 6.51], [5.73, 6.34, 7.38], [7.16, 1.78, 7.45], [7.16, 8.15, 8.31], [5.73, 3.6, 8.33], [7.16, 5.41, 9.21], [5.73, 0.88, 9.3], [5.73, 7.26, 10.09], [7.16, 2.71, 10.14], [5.73, 4.47, 11.07], [7.14, 9.03, 11.16], [7.17, 6.35, 11.8], [5.73, 1.84, 11.88], [7.18, 3.62, 13.07], [5.73, 8.04, 13.07], [5.73, 1.84, 14.27], [7.17, 6.35, 14.35], [7.15, 9.03, 14.98], [5.73, 4.47, 15.08], [7.16, 2.71, 16.0], [5.73, 7.26, 16.06], [5.73, 0.88, 16.84], [7.16, 5.41, 16.93], [5.73, 3.6, 17.82], [7.16, 8.15, 17.84], [7.16, 1.78, 18.69], [5.73, 6.34, 18.77], [7.16, 4.52, 19.62], [5.73, -0.01, 19.64], [5.73, 2.69, 20.48], [7.16, 7.26, 20.57], [7.16, 0.89, 21.42], [5.73, 5.44, 21.43], [7.16, 3.62, 22.3], [5.73, 8.17, 22.41], [5.73, 1.77, 23.18], [7.16, 6.34, 23.24], [5.73, 4.57, 24.14], [1.44, 0.85, 13.07]], "top_of_the_easiest_route_A": [[1.43, 5.4, 0.0], [0.0, 1.01, 0.0], [0.0, 7.2, 1.18], [1.43, 2.71, 1.27], [1.43, 0.0, 1.85], [1.43, 0.0, 24.29], [1.43, 2.71, 24.87], [0.0, 7.2, 24.96], [4.3, 5.4, 0.0], [2.86, 1.01, 0.0], [2.86, 7.2, 1.18], [4.3, 2.71, 1.27], [4.3, 0.0, 1.85], [4.3, 0.0, 24.29], [4.3, 2.71, 24.87], [2.86, 7.2, 24.96], [7.16, 5.4, 0.0], [5.73, 1.01, 0.0], [5.73, 7.2, 1.18], [7.16, 2.71, 1.27], [7.16, 0.0, 1.85], [7.16, 0.0, 24.29], [7.16, 2.71, 24.87], [5.73, 7.2, 24.96], [0.0, 4.57, 2.01], [1.43, 6.34, 2.91], [-0.0, 1.76, 2.97], [0.0, 8.17, 3.73], [1.43, 3.62, 3.85], [0.0, 5.44, 4.71], [1.43, 0.89, 4.73], [1.43, 7.26, 5.58], [0.0, 2.69, 5.67], [1.43, 4.52, 6.52], [0.0, -0.01, 6.53], [0.0, 6.36, 7.38], [1.44, 1.77, 7.48], [1.44, 8.15, 8.34], [-0.01, 3.61, 8.32], [1.42, 5.43, 9.19], [0.0, 0.86, 9.34], [-0.0, 7.29, 10.11], [1.41, 2.72, 10.1], [-0.02, 4.46, 11.05], [1.46, 9.04, 11.23], [1.4, 6.28, 11.79], [0.02, 1.86, 11.88], [1.42, 3.7, 13.07], [0.01, 8.02, 13.07], [0.02, 1.86, 14.26], [1.4, 6.28, 14.36], [1.46, 9.04, 14.92], [-0.02, 4.46, 15.1], [1.41, 2.72, 16.05], [-0.0, 7.29, 16.04], [0.0, 0.86, 16.8], [1.42, 5.43, 16.95], [-0.01, 3.61, 17.82], [1.45, 8.15, 17.81], [1.44, 1.77, 18.67], [0.0, 6.36, 18.76], [1.43, 4.52, 19.62], [0.01, -0.01, 19.61], [0.0, 2.69, 20.47], [1.43, 7.26, 20.56], [1.43, 0.89, 21.41], [0.0, 5.44, 21.43], [1.43, 3.62, 22.3], [0.0, 8.17, 22.41], [0.0, 1.77, 23.18], [1.43, 6.34, 23.24], [0.0, 4.57, 24.14], [2.86, 4.57, 2.01], [4.3, 6.34, 2.91], [2.86, 1.77, 2.97], [2.86, 8.17, 3.74], [4.3, 3.62, 3.85], [2.86, 5.44, 4.72], [4.3, 0.89, 4.73], [4.3, 7.26, 5.58], [2.86, 2.69, 5.67], [4.3, 4.52, 6.52], [2.86, -0.02, 6.52], [2.86, 6.35, 7.37], [4.3, 1.77, 7.48], [4.29, 8.15, 8.34], [2.86, 3.61, 8.31], [4.31, 5.43, 9.19], [2.87, 0.87, 9.36], [2.87, 7.23, 10.12], [4.33, 2.72, 10.1], [2.87, 4.49, 10.98], [4.28, 9.04, 11.23], [4.33, 6.28, 11.79], [2.87, 2.04, 11.85], [4.32, 3.7, 13.07], [2.87, 7.75, 13.07], [2.87, 2.04, 14.29], [4.33, 6.28, 14.36], [4.28, 9.04, 14.92], [2.87, 4.49, 15.16], [4.33, 2.72, 16.05], [2.87, 7.23, 16.03], [2.87, 0.87, 16.78], [4.31, 5.43, 16.95], [2.87, 3.61, 17.83], [4.29, 8.15, 17.81], [4.3, 1.77, 18.67], [2.87, 6.35, 18.77], [4.3, 4.52, 19.62], [2.87, -0.02, 19.63], [2.87, 2.69, 20.47], [4.3, 7.26, 20.56], [4.3, 0.89, 21.41], [2.86, 5.44, 21.42], [4.3, 3.62, 22.3], [2.86, 8.17, 22.41], [2.86, 1.77, 23.18], [4.3, 6.34, 23.24], [2.86, 4.57, 24.14], [5.73, 4.57, 2.01], [7.16, 6.34, 2.91], [5.73, 1.76, 2.97], [5.73, 8.17, 3.73], [7.16, 3.62, 3.85], [5.73, 5.44, 4.71], [7.16, 0.88, 4.74], [7.16, 7.26, 5.58], [5.73, 2.69, 5.67], [7.16, 4.53, 6.52], [5.72, -0.01, 6.53], [5.73, 6.36, 7.38], [7.16, 1.77, 7.48], [7.16, 8.15, 8.33], [5.74, 3.61, 8.32], [7.16, 5.43, 9.21], [5.73, 0.86, 9.34], [5.74, 7.29, 10.11], [7.16, 2.69, 10.14], [5.75, 4.46, 11.05], [7.16, 9.05, 11.24], [7.16, 6.33, 11.8], [5.72, 1.86, 11.88], [7.16, 3.64, 13.07], [5.73, 8.02, 13.07], [5.72, 1.86, 14.26], [7.16, 6.33, 14.35], [7.16, 9.05, 14.9], [5.75, 4.46, 15.1], [7.16, 2.69, 16.0], [5.74, 7.29, 16.03], [5.73, 0.86, 16.8], [7.16, 5.43, 16.94], [5.74, 3.61, 17.82], [7.16, 8.15, 17.82], [7.16, 1.77, 18.67], [5.73, 6.36, 18.76], [7.16, 4.53, 19.63], [5.73, -0.01, 19.61], [5.73, 2.69, 20.47], [7.16, 7.26, 20.56], [7.16, 0.89, 21.41], [5.73, 5.44, 21.43], [7.16, 3.62, 22.3], [5.73, 8.17, 22.41], [5.73, 1.77, 23.18], [7.16, 6.34, 23.24], [5.73, 4.57, 24.14], [2.86, 0.58, 13.07]]}, "run_times": ["search for forms and paths on the learned potential PET-MAD (169 atoms): 1,252 s on 16 vCPUs (Intel Xeon).", "r²SCAN relaxations of forms, paths and saddles in the DFT code, 27 runs (129 to 169 atoms): 146 to 1,922 s each on 8 vCPUs (AMD EPYC, Intel Xeon).", "search for forms and paths on the learned potential PET-MAD, 15 runs (129 to 169 atoms): 3 to 997 s each on 8 vCPUs (AMD EPYC, Intel Xeon).", "r²SCAN single point, with a search for lower electronic states, in the DFT code, 13 runs (129 to 169 atoms): 34 to 70 s each on one H100.", "PBEsol stresses of the perfect crystal, for its lattice, in the DFT code (2 atoms): 5 s on 16 vCPUs (AMD EPYC).", "PBEsol single point, with a search for lower electronic states, in the DFT code, 4 runs (129 to 169 atoms): 19 to 25 s each on one H100.", "PBEsol single point, with a search for lower electronic states, in the DFT code (169 atoms): 296 s on 16 vCPUs (AMD EPYC).", "RPBE stresses of the perfect crystal, for its lattice, in the DFT code (2 atoms): 7 s on 16 vCPUs (AMD EPYC).", "RPBE single point, with a search for lower electronic states, in the DFT code, 6 runs (128 to 169 atoms): 17 to 35 s each on one H100.", "r²SCAN single point, with a search for lower electronic states, in the DFT code, 2 runs (128 to 168 atoms): 32 to 44 s each on one H200.", "PBEsol single point, with a search for lower electronic states, in the DFT code, 2 runs (128 to 168 atoms): 24 to 25 s each on one H200.", "RPBE single point, with a search for lower electronic states, in the DFT code (168 atoms): 22 s on one H200."]}